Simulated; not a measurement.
{"formula": "IrSiS", "space_group": "P2_1/c", "property": "orbital make-up of the electronic states", "method": {"name": "r²SCAN, with Löwdin's projections of the states", "program": "our DFT code", "known_error": "In our tests on 61 crystals, our DFT code and VASP agreed within 0.05 eV on a centre and 1 point on a share nine times in ten, but another choice of orbitals often changes a share by 10 to 60% of itself, and typically moves a centre by 0.1 eV, or by 0.3 for an early metal's d and 0.7 for a metal's p."}, "notes": ["Our DFT code projects the states on free atoms' orbitals, made orthogonal by Löwdin's method, and our own script averages over energy, so counts and shares are approximate.", "A shell's centre is the mean energy of the middle 80% of its filled states, over all its element's atoms, and its marks are the means around their 10% and 90% points. Its count includes its share of the bonds, so a formally empty shell has one too.", "Energies are from the valence-band top, and states are counted down to −12 eV, or −17 for Si 3p and S 3p. A shell may have gaps between its marks, so its centre is a mean and needn't be a level. Weight in a distant band can pull a mark far out, and the centre too.", "The shares of the highest filled and the lowest empty state are means over any states that are degenerate with them. Those within 0.3 eV can differ, since a flatter band nearby can outweigh that state.", "The rest of the states lies in shells that aren't named, such as most elements' outer s, or in no orbital, as between the atoms. Most metals' empty p shells aren't projected on, so their neighbours' counts and shares take in part of that weight.", "These states are calculated without spin–orbit coupling, which would split Ir 5d.", "The remaining notes are on the crystal's structure and ground state.", "The gap in r²SCAN is typically 20 to 30% too narrow, by our tests."], "structure": {"cell": {"a": 5.861, "b": 5.896, "c": 5.954, "beta": 111.6}, "sites": [["Ir", "4e", 0.2283, 0.005, 0.2079], ["Si", "4e", 0.1606, 0.1304, 0.8164], ["S", "4e", 0.3392, 0.6126, 0.1355]], "relaxed_in": "r²SCAN", "starting_structure": "a guess, made by putting other elements into another crystal's structure, and relaxing or resizing it with learned potentials"}, "values": {"filled_shells": {"Ir 5d": {"electrons_per_atom": 7.9, "centre_eV": -2.95, "lower_mark_eV": -5.9, "upper_mark_eV": -1.1}, "Si 3p": {"electrons_per_atom": 2.5, "centre_eV": -3.77, "lower_mark_eV": null, "upper_mark_eV": -0.9}, "S 3p": {"electrons_per_atom": 4.5, "centre_eV": -4.23, "lower_mark_eV": -7.3, "upper_mark_eV": -1.0}}, "shares_within_0.3_eV_of_the_valence_band_top_percent": {"S 3p": 37, "Si 3p": 29, "Ir 5d": 27, "the rest": 7}, "shares_within_0.3_eV_of_the_conduction_band_bottom_percent": {"Ir 5d": 48, "Si 3p": 18, "S 3p": 17, "the rest": 17}, "shares_of_the_highest_filled_state_percent": {"S 3p": 43, "Si 3p": 34, "Ir 5d": 18, "the rest": 5}, "shares_of_the_lowest_empty_state_percent": {"Ir 5d": 49, "S 3p": 20, "Si 3p": 14, "the rest": 17}}, "ground_state": {"method": "r²SCAN", "program": "our DFT code", "energy_above_hull_meV_per_atom": 0, "magnetic_order": "none"}, "notes_on_the_results": {"notes": ["Part of Si 3p lies far down, among the s bands, which pull its lower mark down to −9.4 eV, so that isn't given as a value."]}, "run_times": {"this_property": ["Our DFT code, r²SCAN single point with density of states (12 atoms, 5×5×5 k-mesh, 10×10×10 k-mesh for the density of states): 20 s on 16 vCPUs (AMD EPYC)."]}}